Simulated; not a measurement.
{"material": "P4₂/mnm RuO₂(101) on I4/mmm Bi₂O₂Se(112)", "family": "metals on semiconductors and insulators", "design": {"substrate": "Bi2O2Se", "film": "RuO2", "fit": 1}, "method": "One abrupt interface between two stoichiometric slabs in vacuum, at 0 K, with the film strained to the substrate. Indices are on the axes of each space group's standard setting. Each crystal was relaxed beforehand in r²SCAN+rVV10 in VASP. The learned potential PET-MAD ranked its faces and endings, and with D3 chose the arrangement, and but for magnetic metals and some other magnets set the film's thinning and inner displacements and each slab's far face, which DFT holds as they are. r²SCAN+rVV10 in our DFT code (PAW, 480 eV, dipole correction) relaxed up to 6 Å on each side of the interface, and the same atoms of each slab alone, for up to three pairs of endings. The values are those of the pair with the highest work of separation less the cost of its two cuts, which is the potential's less what the bare slabs gain in DFT. Band edges are those of the unstrained bulk crystals in HSE06, plus any spin–orbit shift from r²SCAN in VASP, lined up by the atoms' potentials in each slab's middle, and followed to the interface along any field there.", "check_against_measurements": {"summary": "The barriers were compared with published measurements on 249 pairs, whatever face was measured and with a pair's two barriers related by its measured gap, and were 0.45 eV off for electrons and 0.53 for holes (root mean square), with the largest misses on wide gaps. Their differences between two substrates under one metal beat predicting none, though for electrons only narrowly without the gaps of over 5 eV, but those between two metals on one substrate didn't: they were 0.44 eV off against 0.38, though 70% of those measured at 0.2 eV or more had the right sign. The works were compared with those of 62 pairs, mostly from liquid drops on ceramics or glass and then raised by 28% (the median by which the solid metals' calculated surface energies exceed their liquids' measured surface tensions), and were 0.76 J/m² too high on average, most of all on nitrides, SiC and diamond, and their differences were worse than predicting none (1.04 against 0.54 J/m²). The dipole is unchecked. Where two metals' barriers were calculated to differ by 0.65 eV or more, the measured difference was typically a third of that, so a ranking of metals is the calculation's, and may not hold in real contacts. The 25 electron barriers that were calculated at 0.6 eV or less, with 1.5 eV or more for holes, were 0.5 eV too low on average. About a fifth of the library was added after this comparison: most of its magnets, ordered alloys and semimetals, every crystal of over 24 atoms, and those with Pr, Nd or a noble gas. Eleven electron barriers with those metals, seven of them Cr's, were then 0.77 eV off, or 0.43 without Cr on BN, which was 2.2 eV too low. Three more were stopped unfinished.", "properties": {"electron barrier": {"bar": "missed, with an error in a change of substrate of 0.63 eV, against a bar of 0.40 and 1.31 for predicting no change", "least_change_taken_as_resolved": "0.65 eV"}, "hole barrier": {"bar": "missed, with an error in a change of substrate of 0.80 eV, against a bar of 0.40 and 1.71 for predicting no change", "least_change_taken_as_resolved": "0.8 eV"}}, "failed": {"a barrier's change between two metals on one substrate": "an error of 0.44 eV, against a bar of 0.40 and 0.38 for predicting no change", "work of separation": "an error in a change of 1.04 J/m², against a bar of 0.45 and 0.54 for predicting no change"}}, "warnings": ["Nothing tests how far the two crystals would react in time, or whether this interface could be grown. Other faces, endings or oxygen contents can give very different values."], "caution": "Some of these results are doubtful; see the notes after them.", "substrate": {"formula": "Bi2O2Se", "space_group": "I4/mmm", "lattice_lengths_A": [3.884, 3.884, 12.224], "face": "(112)", "cells_in_the_ending": 1, "outer_planes_before_relaxing": "Bi, O₂Se at 0.7 Å, Bi at 1.5 Å, Bi at 2.5 Å", "on_the_relaxed_bare_face": "each element's outermost atom lies at a depth of 0.0 Å for Bi, 0.4 Å for O and 0.4 Å for Se", "r2scan_rvv10_gap_without_spin_orbit_coupling_eV": 0.85, "spin_orbit_coupling_included": true, "bare_ionisation_energy_eV": 5.27}, "film": {"formula": "RuO2", "space_group": "P4_2/mnm", "lattice_lengths_A": [4.469, 4.469, 3.11], "face": "(101)", "cells_in_the_ending": 1, "outer_planes_before_relaxing": "O₂, Ru₂ at 0.8 Å, O₂ at 1.6 Å, O₂ at 2.6 Å", "on_the_relaxed_bare_face": "each element's outermost atom lies at a depth of 0.0 Å for O and 0.7 Å for Ru", "note": "The lattice lengths are the unstrained crystal's, and the bare levels the strained film's.", "bare_work_function_eV": 5.35}, "fit": "3 cells of RuO₂(101) on 2 of Bi₂O₂Se(112), with [10-1] along [1-10], in 73.6 Å² and 180 atoms; the film is strained by +0.9% and +0.0% in the plane and −0.2% along its normal", "values": {"hole_barrier_eV": 0.73, "work_of_separation_J_per_m2": 0.62, "shortest_distance_across_A": 2.33, "interface_dipole_eV": 0.8}, "standard_errors": {}, "definitions": {"hole_barrier_eV": "The Fermi level less the substrate's valence edge.", "work_of_separation_J_per_m2": "The energy to part the interface into two relaxed slabs, with the film still strained.", "shortest_distance_across_A": "The shortest distance between an atom of the substrate and one of the film.", "interface_dipole_eV": "How far joining raises the film's levels against the substrate's, from where a common vacuum level puts them."}, "search": ["the learned potential PET-MAD, with D3's dispersion, relaxed 32 placings, and has a work of separation of 0.58 J/m² for this one", "Bi₂O₂Se ends, before relaxing and in one cell of its face, in Bi, O₂Se at 0.7 Å, Bi at 1.5 Å, Bi at 2.5 Å", "RuO₂ ends, before relaxing and in one cell of its face, in O₂, Ru₂ at 0.8 Å, O₂ at 1.6 Å, O₂ at 2.6 Å"], "bonding": "shortest distance across 2.33 Å (O–Bi, the film's atom first); contacts within 1.17 times their covalent radii and 0.7 Å of both atoms' shortest: O–Bi 1.4 per nm² at 2.33 Å, Ru–Se 1.4 per nm² at 2.60 Å, Ru–Bi 1.4 per nm² at 3.00 Å", "structure": {"cell_A": [[5.494, 0.0, 0.0], [0.0, 13.402, 0.0], [0.0, 0.0, 48.0]], "symbols": "Bi O O Se Bi Bi O O Se Bi Bi O O Se Bi Bi O O Se Bi Bi O O Se Bi Bi O O Se Bi Bi O O Se Bi Bi O O Se Bi Bi O O Se Bi Bi O O Se Bi Bi O O Se Bi Bi O O Se Bi Bi O O Se Bi Bi O O Se Bi Bi O O Se Bi Bi O O Se Bi Bi O O Se Bi Bi O O Se Bi O O Ru Ru O O O O Ru Ru O O O O Ru Ru O O O O Ru Ru O O O O Ru Ru O O O O Ru Ru O O O O Ru Ru O O O O Ru Ru O O O O Ru Ru O O O O Ru Ru O O O O Ru Ru O O O O Ru Ru O O O O Ru Ru O O O O Ru Ru O O O O Ru Ru O O", "substrate_atoms": 90, "positions_from_the_learned_potential_A": [[2.74, 0.8, 6.83], [4.05, 5.79, 7.16], [1.43, 5.79, 7.16], [5.49, 2.23, 7.19], [2.74, 4.15, 7.8], [5.49, 6.31, 8.75], [1.4, 4.52, 9.57], [4.09, 4.52, 9.57], [2.75, 1.18, 9.55], [0.0, 2.85, 10.25], [2.75, 5.12, 11.35], [4.12, 3.41, 12.08], [1.37, 3.41, 12.08], [5.49, 0.05, 12.08], [2.75, 1.69, 12.82], [5.49, 3.99, 13.85], [1.37, 2.28, 14.59], [4.12, 2.28, 14.59], [2.75, 5.63, 14.59], [5.49, 0.57, 15.32], [2.75, 2.87, 16.36], [4.12, 1.15, 17.09], [1.37, 1.15, 17.09], [5.49, 4.5, 17.09], [2.75, 6.14, 17.83], [5.49, 1.74, 18.86], [1.37, 0.03, 19.6], [4.12, 0.03, 19.6], [2.75, 3.38, 19.6], [5.49, 5.01, 20.33], [2.75, 0.61, 21.37], [4.12, 5.6, 22.1], [1.37, 5.6, 22.1], [5.49, 2.25, 22.1], [2.77, 3.92, 22.89], [0.02, 6.24, 23.84], [1.41, 4.57, 24.64], [4.12, 4.56, 24.63], [2.75, 1.13, 24.58], [0.05, 2.75, 25.36], [2.79, 4.91, 26.42], [4.11, 3.22, 26.95], [1.48, 3.22, 26.96], [0.0, 0.14, 26.85], [2.81, 1.56, 27.36], [2.74, 7.5, 6.83], [4.05, 12.49, 7.16], [1.43, 12.5, 7.16], [5.49, 8.93, 7.19], [2.74, 10.85, 7.8], [5.49, 13.01, 8.75], [1.4, 11.22, 9.57], [4.09, 11.22, 9.57], [2.75, 7.88, 9.55], [0.0, 9.56, 10.25], [2.75, 11.82, 11.35], [4.12, 10.11, 12.08], [1.37, 10.11, 12.08], [5.49, 6.76, 12.08], [2.75, 8.39, 12.82], [5.49, 10.69, 13.85], [1.37, 8.98, 14.59], [4.12, 8.98, 14.59], [2.75, 12.33, 14.59], [5.49, 7.27, 15.32], [2.75, 9.57, 16.36], [4.12, 7.85, 17.09], [1.37, 7.85, 17.09], [5.49, 11.2, 17.09], [2.75, 12.84, 17.83], [5.49, 8.44, 18.86], [1.37, 6.73, 19.6], [4.12, 6.73, 19.6], [2.75, 10.08, 19.6], [5.49, 11.72, 20.33], [2.75, 7.32, 21.37], [4.12, 12.3, 22.1], [1.37, 12.3, 22.1], [5.49, 8.95, 22.1], [2.73, 10.62, 22.84], [5.48, 12.88, 23.96], [1.37, 11.19, 24.62], [4.1, 11.19, 24.64], [2.73, 7.77, 24.66], [5.45, 9.46, 25.53], [2.72, 11.61, 26.4], [4.0, 10.0, 27.08], [1.4, 10.02, 27.04], [5.45, 6.82, 27.74], [2.68, 8.29, 27.65], [3.17, 6.77, 41.17], [0.42, 6.44, 41.17], [4.42, 5.6, 40.44], [1.68, 7.6, 40.44], [0.04, 8.63, 39.7], [2.79, 9.04, 39.7], [1.49, 6.85, 38.69], [4.23, 6.35, 38.69], [2.63, 5.46, 37.94], [5.37, 7.74, 37.94], [3.76, 8.58, 37.16], [1.02, 9.09, 37.15], [5.19, 6.86, 36.16], [2.46, 6.34, 36.16], [0.84, 5.48, 35.39], [3.58, 7.72, 35.39], [1.97, 8.57, 34.61], [4.73, 9.08, 34.62], [3.4, 6.86, 33.61], [0.66, 6.34, 33.61], [4.54, 5.52, 32.83], [1.78, 7.7, 32.81], [0.19, 8.58, 32.03], [2.95, 9.08, 32.12], [1.62, 6.81, 31.04], [4.38, 6.39, 31.05], [2.75, 5.36, 30.34], [0.02, 7.76, 30.18], [3.96, 8.72, 29.6], [1.36, 8.98, 29.56], [3.17, 11.23, 41.17], [0.42, 10.91, 41.17], [4.42, 10.07, 40.44], [1.68, 12.06, 40.44], [0.04, 13.1, 39.7], [2.79, 0.1, 39.7], [1.49, 11.32, 38.69], [4.23, 10.82, 38.69], [2.63, 9.93, 37.94], [5.37, 12.21, 37.94], [3.76, 13.05, 37.16], [1.02, 0.15, 37.15], [5.19, 11.33, 36.16], [2.46, 10.81, 36.16], [0.84, 9.95, 35.39], [3.58, 12.18, 35.39], [1.97, 13.04, 34.63], [4.72, 0.16, 34.62], [3.41, 11.31, 33.64], [0.67, 10.81, 33.63], [4.58, 9.94, 32.85], [1.8, 12.18, 32.87], [0.19, 13.06, 32.11], [2.94, 0.16, 32.13], [1.61, 11.3, 31.11], [4.39, 10.87, 31.13], [2.77, 9.94, 30.45], [5.47, 12.29, 30.36], [3.94, 13.05, 29.63], [1.23, 0.05, 29.64], [3.17, 2.3, 41.17], [0.42, 1.97, 41.17], [4.42, 1.13, 40.44], [1.68, 3.13, 40.44], [0.04, 4.16, 39.7], [2.79, 4.57, 39.7], [1.49, 2.38, 38.69], [4.23, 1.89, 38.69], [2.63, 1.0, 37.94], [5.37, 3.27, 37.94], [3.76, 4.11, 37.16], [1.02, 4.62, 37.15], [5.19, 2.39, 36.16], [2.46, 1.87, 36.16], [0.84, 1.01, 35.39], [3.58, 3.25, 35.39], [1.97, 4.11, 34.62], [4.72, 4.63, 34.6], [3.41, 2.4, 33.62], [0.66, 1.88, 33.63], [4.55, 1.04, 32.84], [1.8, 3.23, 32.84], [0.18, 4.11, 32.08], [2.93, 4.63, 32.1], [1.63, 2.33, 31.08], [4.38, 1.9, 31.06], [2.73, 0.9, 30.33], [5.49, 3.36, 30.32], [3.99, 4.18, 29.61], [1.27, 4.5, 29.61]], "relaxed_positions_A": [[2.74, 0.8, 6.83], [4.05, 5.79, 7.16], [1.43, 5.79, 7.16], [5.49, 2.23, 7.19], [2.74, 4.15, 7.8], [5.49, 6.31, 8.75], [1.4, 4.52, 9.57], [4.09, 4.52, 9.57], [2.75, 1.18, 9.55], [0.0, 2.85, 10.25], [2.75, 5.12, 11.35], [4.12, 3.41, 12.08], [1.37, 3.41, 12.08], [5.49, 0.05, 12.08], [2.75, 1.69, 12.82], [5.49, 3.99, 13.85], [1.37, 2.28, 14.59], [4.12, 2.28, 14.59], [2.75, 5.63, 14.59], [5.49, 0.57, 15.32], [2.75, 2.87, 16.36], [4.12, 1.15, 17.09], [1.37, 1.15, 17.09], [5.49, 4.5, 17.09], [2.75, 6.14, 17.83], [5.49, 1.74, 18.86], [1.37, 0.03, 19.6], [4.12, 0.03, 19.6], [2.75, 3.38, 19.6], [5.49, 5.01, 20.33], [2.75, 0.61, 21.37], [4.12, 5.6, 22.1], [1.37, 5.6, 22.1], [5.49, 2.25, 22.1], [2.76, 3.92, 22.9], [0.01, 6.22, 23.84], [1.41, 4.56, 24.65], [4.12, 4.55, 24.65], [2.76, 1.12, 24.58], [0.05, 2.75, 25.38], [2.78, 4.89, 26.44], [4.11, 3.21, 26.97], [1.48, 3.21, 26.98], [0.01, 0.12, 26.9], [2.82, 1.55, 27.4], [2.74, 7.5, 6.83], [4.05, 12.49, 7.16], [1.43, 12.5, 7.16], [5.49, 8.93, 7.19], [2.74, 10.85, 7.8], [5.49, 13.01, 8.75], [1.4, 11.22, 9.57], [4.09, 11.22, 9.57], [2.75, 7.88, 9.55], [0.0, 9.56, 10.25], [2.75, 11.82, 11.35], [4.12, 10.11, 12.08], [1.37, 10.11, 12.08], [5.49, 6.76, 12.08], [2.75, 8.39, 12.82], [5.49, 10.69, 13.85], [1.37, 8.98, 14.59], [4.12, 8.98, 14.59], [2.75, 12.33, 14.59], [5.49, 7.27, 15.32], [2.75, 9.57, 16.36], [4.12, 7.85, 17.09], [1.37, 7.85, 17.09], [5.49, 11.2, 17.09], [2.75, 12.84, 17.83], [5.49, 8.44, 18.86], [1.37, 6.73, 19.6], [4.12, 6.73, 19.6], [2.75, 10.08, 19.6], [5.49, 11.72, 20.33], [2.75, 7.32, 21.37], [4.12, 12.3, 22.1], [1.37, 12.3, 22.1], [5.49, 8.95, 22.1], [2.74, 10.63, 22.83], [5.49, 12.88, 23.96], [1.39, 11.18, 24.62], [4.12, 11.18, 24.63], [2.75, 7.75, 24.69], [5.5, 9.47, 25.5], [2.75, 11.6, 26.4], [4.05, 9.98, 27.07], [1.44, 10.01, 27.04], [5.45, 6.8, 27.77], [2.76, 8.29, 27.62], [3.17, 6.78, 41.16], [0.42, 6.45, 41.15], [4.42, 5.61, 40.42], [1.68, 7.61, 40.43], [0.04, 8.64, 39.69], [2.79, 9.05, 39.69], [1.49, 6.86, 38.67], [4.23, 6.37, 38.67], [2.63, 5.48, 37.92], [5.37, 7.76, 37.92], [3.76, 8.59, 37.14], [1.02, 9.1, 37.14], [5.19, 6.88, 36.14], [2.46, 6.35, 36.14], [0.84, 5.5, 35.37], [3.58, 7.73, 35.38], [1.96, 8.59, 34.6], [4.72, 9.09, 34.6], [3.4, 6.86, 33.61], [0.66, 6.36, 33.6], [4.54, 5.53, 32.81], [1.77, 7.71, 32.81], [0.18, 8.59, 32.03], [2.94, 9.08, 32.11], [1.6, 6.82, 31.03], [4.37, 6.4, 31.04], [2.71, 5.36, 30.33], [-0.0, 7.77, 30.18], [3.93, 8.73, 29.59], [1.3, 9.0, 29.6], [3.17, 11.25, 41.16], [0.42, 10.92, 41.15], [4.42, 10.08, 40.42], [1.68, 12.08, 40.43], [0.04, 13.11, 39.69], [2.79, 0.12, 39.69], [1.49, 11.33, 38.67], [4.23, 10.83, 38.67], [2.63, 9.94, 37.92], [5.37, 12.22, 37.92], [3.76, 13.06, 37.14], [1.02, 0.17, 37.14], [5.19, 11.34, 36.14], [2.46, 10.82, 36.14], [0.84, 9.96, 35.37], [3.58, 12.2, 35.38], [1.97, 13.06, 34.62], [4.71, 0.17, 34.61], [3.41, 11.32, 33.62], [0.67, 10.82, 33.61], [4.57, 9.95, 32.84], [1.79, 12.2, 32.84], [0.18, 13.07, 32.1], [2.94, 0.16, 32.11], [1.59, 11.32, 31.1], [4.36, 10.88, 31.11], [2.72, 9.94, 30.43], [5.43, 12.31, 30.34], [3.9, 13.07, 29.6], [1.18, 0.09, 29.66], [3.17, 2.31, 41.16], [0.42, 1.99, 41.15], [4.42, 1.15, 40.42], [1.68, 3.14, 40.43], [0.04, 4.18, 39.69], [2.79, 4.58, 39.69], [1.49, 2.39, 38.67], [4.23, 1.9, 38.67], [2.63, 1.01, 37.92], [5.37, 3.29, 37.92], [3.76, 4.12, 37.14], [1.02, 4.63, 37.14], [5.19, 2.41, 36.14], [2.46, 1.89, 36.14], [0.84, 1.03, 35.37], [3.58, 3.26, 35.38], [1.96, 4.13, 34.6], [4.71, 4.63, 34.59], [3.41, 2.4, 33.61], [0.66, 1.9, 33.61], [4.54, 1.05, 32.83], [1.79, 3.25, 32.83], [0.18, 4.14, 32.06], [2.93, 4.63, 32.09], [1.6, 2.36, 31.07], [4.35, 1.92, 31.05], [2.7, 0.92, 30.33], [5.46, 3.38, 30.31], [3.96, 4.21, 29.6], [1.24, 4.51, 29.59]], "largest_force_eV_per_A": 0.061}, "notes_on_the_results": {"known_limit": "Against measurements of liquid metals on crystals with a gap, this method's works of separation did worse than predicting no change. They are those of ideal, clean faces, and can be many times the measured ones, above all on diamond, SiC and nitrides. Our DFT code often warns that a k-mesh, which is shifted off Γ, lacks the crystal's symmetry. For 107 bulk crystals with that warning, the HSE06 gaps were within 0.1 eV of VASP's. Its effect on the slabs is untested. "}, "run_times": ["structure search with the learned potential PET-MAD and D3 (180 atoms): 439 s on 16 vCPUs (AMD EPYC).", "r²SCAN+rVV10 potentials and edges of a bulk crystal in our DFT code (5 atoms): 5 s on 16 vCPUs (AMD EPYC).", "HSE06 band edges of a bulk crystal in our DFT code (5 atoms): 6 s on 16 vCPUs (AMD EPYC).", "r²SCAN+rVV10 relaxation of a slab in our DFT code, 3 runs (90 to 180 atoms): 182 to 1,321 s each on 16 vCPUs (Intel Xeon).", "r²SCAN+rVV10 single point of a slab in our DFT code (180 atoms): 456 s on 60 vCPUs (Intel Xeon).", "r²SCAN+rVV10 single point of a slab in our DFT code, 2 runs (90 atoms): 140 to 607 s each on 16 vCPUs (Intel Xeon)."]}